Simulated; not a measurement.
{"reaction": "Al(N(CH3)2)3 + BH3 → AlH(N(CH3)2)2 + BH2N(CH3)2", "what": "Exchange of ligands in the gas: N(CH3)2 on Al changes places with H on the B of BH3.", "about": "One reaction of two uncharged molecules in the gas. The first is a precursor for atomic layer or chemical vapour deposition, a fragment of one or the product of its earlier exchanges, and the other a co-reactant, etchant, by-product or radical that it may meet. Such reactions run where doses overlap, and are only analogues of those on a surface. The reaction was listed by rule, so the same pair may react faster in another way, and its molecules may never have been made. Each is taken as a monomer, though some, such as BH3 and many of Al's, dimerise. Formulas show which atoms are joined, and no multiple bonds.", "method": {"program": "PySCF 2.15.1, in Gaussian basis sets with density fitting. Elements beyond Kr have scalar-relativistic core potentials, and lighter ones no relativity.", "search": "The learned potential OrbMol-v2 searched each molecule's shapes, conformers and spins. It sought the path from random guesses with the bonds half made, and by drawing the free molecules together, and followed each saddle down on both sides. Isomers of one complex are taken to interconvert freely.", "structures": "The lowest few forms of each molecule and the lowest path's saddles were relaxed in ωB97X-D3(BJ), in def2-TZVP with def2-SVP on C and H. So were that path's intermediates, and the reactants' complex and the deepest one where the potential binds them by over 34 kJ/mol, in one whole spin. That functional also gave the harmonic vibrations (by finite differences), the dipoles, the Mayer bond orders and the Hirshfeld charges, whose free atoms are spherical, spin-restricted Hartree–Fock ones.", "energies": "Single points on those structures in def2-TZVPD, with no counterpoise correction. ωB97M-V is the main method, and each molecule has the spin that is lowest in it. Open shells are unrestricted, and so is a singlet saddle, pair's complex or molecule with a partly filled d shell, where ωB97X-D3(BJ) finds that lower. Those states were tested for stability only in that functional, from which the others start. The d⁰ molecules of Cr, Ru and Os were tested too, unless a doubt says otherwise, but are taken as open shells only where all four functionals prefer that by 8 kJ/mol or more, since exact exchange favours it. Other singlet molecules are restricted and untested. r²SCAN has no exact exchange, and usually puts barriers too low. Spin–orbit coupling is left out, but for the levels of free O, OH and halogen atoms, which are from separate first-order PBE0 runs in our DFT code.", "thermal_terms": "Ideal gases at 1 bar, of rigid rotors with unscaled harmonic vibrations, each in one conformer. The entropy of modes under about 100 cm⁻¹ is damped by Grimme's formula. All the methods share these terms.", "rates": "Transition-state theory from the free reactants over each saddle, with Eckart's tunnelling. That is in series with their meeting, as hard spheres 5 Å across, and with the products' parting, by detailed balance with such a meeting (or for a single product, with its falling apart at kT/h). They're forward rates, in the limit of high pressure, with any complex in a steady state. An error of 10 kJ/mol changes one eightfold at 300 °C. The shared entropies' error can be tenfold too, and isn't in the spread."}, "known_errors": ["Against measurements on small molecules, ωB97M-V missed three of our five marks. Its reaction enthalpies are off by 7 kJ/mol on average (8%) in 27 cases with no transition metal, which passed, and by 20 (24%) in 14 with one, which missed. Its 16 rates of abstraction are off threefold on average, which passed. Its 12 other rates are off twentyfold, and their changes between like cases by 106%, which missed. The worst are its only two of transition metals: Ti(NMe2)4 with NH3 is ten million times too slow, for no known reason, and Fe(CO)4 with H2, which changes spin, 20,000 times too fast. Its 20 activation energies are off by 7 kJ/mol (42%), which missed. In that order CCSD(T), which lacks that Ti case, is off by 6%, 16%, elevenfold, eightfold and 21%. Four more cases have no calculated rate. Nearly all the rates are of silanes and germanes, and none is of Mo, W, Ru, Rh or Ir, nor of an exchange between centres, a silylation, an addition to an oxo or a transfer of O.", "In 47 random cases with a rate, most of them small, a separate search from other random starts gave one over ten times higher in 1 (2%), by 300,000 times, and over ten times lower in 2.", "DFT refines only the potential's lowest saddle for a stage, unless that fails. "], "molecules": {"Al(N(CH3)2)3": {"spin": "singlet", "reacting_bonds": ["Al–N 1.78 Å, order 1.11"], "charges_e": ["Al +0.58"], "dipole_D": 0.0, "symmetry_number": 6}, "BH3": {"spin": "singlet", "reacting_bonds": ["B–H 1.20 Å, order 0.98"], "charges_e": ["B +0.18"], "dipole_D": 0.0, "symmetry_number": 6}, "AlH(N(CH3)2)2": {"spin": "singlet", "reacting_bonds": ["Al–H 1.58 Å, order 0.98"], "charges_e": ["Al +0.53"], "dipole_D": 0.94, "symmetry_number": 2}, "BH2N(CH3)2": {"spin": "singlet", "reacting_bonds": ["B–N 1.39 Å, order 1.45"], "charges_e": ["B +0.10"], "dipole_D": 2.03, "symmetry_number": 2}}, "reaction_enthalpy_at_298_K_kJ_mol": {"ωB97M-V": -91.8, "PW6B95-D3(BJ)": -95.5, "PBE0-D3(BJ)": -97.4, "r²SCAN-D4": -93.5, "range": "5.6 kJ/mol, 6% of their mean size", "signs": "agree"}, "of_which_zero_point_kJ_mol": 8.5, "reaction_entropy_at_298_K_J_mol_K": 26.2, "ωB97M-V_reaction_free_energy_at_1_bar_kJ_mol": {"100 °C": -101.9, "200 °C": -105.1, "300 °C": -108.2, "400 °C": -111.4}, "paths": [{"whole_spin": "singlet", "tries": 88, "path": "The lowest found. A lower one may exist.", "stages": [{"no_barrier": "On the potential the free reactants can fall together into an intermediate with both the old and the new bonds with no barrier. ωB97X-D3(BJ) single points at 23 places on that approach, from +4 to -203 kJ/mol over those molecules in their lowest spins, show none over 4 kJ/mol, though one between two of them wouldn't show, and that functional and basis tend to bind more than ωB97M-V does."}, {"no_barrier": "On the potential the free products can fall together into an intermediate with both the old and the new bonds with no barrier. ωB97X-D3(BJ) single points at 22 places on that approach, from +4 to -113 kJ/mol over those molecules in their lowest spins, show none over 4 kJ/mol, though one between two of them wouldn't show, and that functional and basis tend to bind more than ωB97M-V does."}], "lowest_complexes_found": [{"what": "the products' complex", "enthalpy_over_the_free_reactants_at_298_K_kJ_mol": {"ωB97M-V": -246.9, "PW6B95-D3(BJ)": -244.6, "PBE0-D3(BJ)": -255.3, "r²SCAN-D4": -244.8, "range": "10.7 kJ/mol, 4% of their mean size", "signs": "agree"}, "entropy_at_298_K_J_mol_K": -181.5, "parting": ["Al–N 1.95 Å, order 0.64", "B–H 3.68 Å, order 0.00"], "forming": ["Al–H 1.59 Å, order 1.00", "B–N 1.61 Å, order 0.72"], "other_bonds_between_the_two": ["N–B 1.61 Å, order 0.72"], "charge_on_the_first_reactants_atoms_e": 0.34}, {"what": "an intermediate with both the old and the new bonds", "enthalpy_over_the_free_reactants_at_298_K_kJ_mol": {"ωB97M-V": -179.8, "PW6B95-D3(BJ)": -184.4, "PBE0-D3(BJ)": -194.0, "r²SCAN-D4": -187.8, "range": "14.2 kJ/mol, 8% of their mean size", "signs": "agree"}, "entropy_at_298_K_J_mol_K": -149.6, "parting": ["Al–N 1.91 Å, order 0.72", "B–H 1.29 Å, order 0.60"], "forming": ["Al–H 1.79 Å, order 0.38", "B–N 1.61 Å, order 0.65"], "other_bonds_between_the_two": ["Al–B 2.31 Å, order 0.23"], "charge_on_the_first_reactants_atoms_e": 0.22}]}], "rates": {"no_saddle": "The methods enter only by the reaction's free energy, so their agreement says nothing of the rate's error.", "°C": [100, 200, 300, 400], "log10_rate_constant_cm3_per_molecule_and_s": {"hard spheres": [-9.2, -9.2, -9.1, -9.1]}, "ωB97M-V_log10_chance_per_collision": [0.0, 0.0, 0.0, 0.0], "ωB97M-V_limited_at_300_°C_by": "the reactants' meeting, so this is only a ceiling, and the need to line up can make the real rate far lower"}, "doubts": ["Some of these results are doubtful; see the notes after them."], "notes_on_the_results": {"doubts": ["At 100 °C and 1 bar a complex's free energy in ωB97M-V is 78 kJ/mol under both the free reactants' and the products'. So once collisions have cooled it the pair can be held there, and the products may come far more slowly than this rate, which counts only free reactants."]}, "run_times": ["search over shapes, conformers and spins, with the learned potential OrbMol-v2 (28 atoms): 123 s on 16 vCPUs (AMD EPYC).", "ωB97X-D3(BJ) relaxations and vibrations, and single points in four functionals, in PySCF (28 atoms): 1,302 s on 16 vCPUs (AMD EPYC).", "search over shapes, conformers and spins, with the learned potential OrbMol-v2, 3 runs (4 to 20 atoms): 12 to 103 s each on 4 vCPUs (AMD EPYC).", "ωB97X-D3(BJ) relaxations and vibrations, and single points in four functionals, in PySCF, 2 runs (4 to 12 atoms): 14 to 255 s each on 4 vCPUs (AMD EPYC).", "ωB97X-D3(BJ) relaxations and vibrations, and single points in four functionals, in PySCF (20 atoms): 1,255 s on 8 vCPUs (Intel Xeon).", "search for a reaction's path, with the learned potential OrbMol-v2 (32 atoms): 1,496 s on 16 vCPUs (Intel Xeon).", "ωB97X-D3(BJ) single points along a path, in PySCF, 2 runs (32 atoms): 489 to 987 s each on 16 vCPUs (AMD EPYC, Intel Xeon).", "ωB97X-D3(BJ) relaxation of a complex, its vibrations, and single points in four functionals, in PySCF, 2 runs (32 atoms): 2,784 to 2,793 s each on 16 vCPUs (AMD EPYC, Intel Xeon)."]}